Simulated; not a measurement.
{"reaction": "Ru(C2H5)Cp(CO) + SiH3NHSiH3 → RuH(N(SiH3)2)(C2H5)Cp(CO)", "site": "SiH3NHSiH3 stands for an imide bridge. The surface is silicon nitride.", "fragment": "Ru(C2H5)Cp(CO) is a fragment of the precursor Ru(C2H5)Cp(CO)2, and the cost of making it is left out.", "what": "Oxidative addition. It breaks H–N, and makes Ru–H and Ru–N.", "abbreviations": {"Cp": "cyclopentadienyl, C5H5"}, "about": "In area-selective deposition, unwanted growth often starts at a few sites or flaws of the surface that should stay bare. This is one first reaction at such a site, of a precursor, a fragment of one, an inhibitor, a co-reactant or a by-product. The second reactant is a small molecule that stands for one site of a surface, and its other groups only cap the bonds that would go on into the solid. It's free in the gas, so it lacks the solid's stiffness, crowding and neighbouring sites, and a cap that bends round and binds can set a value or a trend. Each molecule is taken as a monomer, though some dimerise, as many of Al's do. The entropies and rates are those of two free molecules, so they don't give a chance of sticking to a surface. The reaction was listed by rule, so the same pair may react faster in another way, and its molecules may never have been made. A complex may be held by a cap, and needn't be the lowest. Formulas show which atoms were joined at the start, and no multiple bonds.", "method": {"program": "PySCF 2.15.1, in Gaussian basis sets with density fitting. Elements beyond Kr have scalar-relativistic core potentials, and lighter ones no relativity.", "search": "The learned potential OrbMol-v2 searched each molecule's shapes, conformers and spins. It sought the path from random guesses with the bonds half made, and by drawing the free molecules together, and followed each saddle down on both sides. Isomers of one complex are taken to interconvert freely.", "structures": "The lowest few forms of each molecule and the lowest path's saddles were relaxed in ωB97X-D3(BJ), in def2-TZVP with def2-SVP on C and H. So were that path's intermediates, and the reactants' complex and the deepest one where the potential binds them by over 34 kJ/mol, in one whole spin. That functional also gave the harmonic vibrations (by finite differences), the dipoles, the Mayer bond orders and the Hirshfeld charges, whose free atoms are spherical, spin-restricted Hartree–Fock ones.", "energies": "Single points on those structures in def2-TZVPD, with no counterpoise correction. ωB97M-V is the main method, and each molecule has the spin that is lowest in it. Open shells are unrestricted, and so is a singlet saddle, pair's complex or molecule with a partly filled d shell, where ωB97X-D3(BJ) finds that lower. Those states were tested for stability only in that functional, from which the others start. The d⁰ molecules of Cr, Ru and Os were tested too, unless a doubt says otherwise, but are taken as open shells only where all four functionals prefer that by 8 kJ/mol or more, since exact exchange favours it. Other singlet molecules are restricted and untested. r²SCAN has no exact exchange, and usually puts barriers too low. Spin–orbit coupling is left out, but for the levels of free O, OH and halogen atoms, which are from separate first-order PBE0 runs in our DFT code.", "thermal_terms": "Ideal gases at 1 bar, of rigid rotors with unscaled harmonic vibrations, each in one conformer. The entropy of modes under about 100 cm⁻¹ is damped by Grimme's formula. All the methods share these terms.", "rates": "Transition-state theory from the free reactants over each saddle, with Eckart's tunnelling. That is in series with their meeting, as hard spheres 5 Å across, and with the products' parting, by detailed balance with such a meeting (or for a single product, with its falling apart at kT/h). They're forward rates, in the limit of high pressure, with any complex in a steady state. An error of 10 kJ/mol changes one eightfold at 300 °C. The shared entropies' error can be tenfold too, and isn't in the spread."}, "known_errors": ["Against measurements on small molecules, ωB97M-V missed three of our five marks. Its reaction enthalpies are off by 7 kJ/mol on average (8%) in 27 cases with no transition metal, which passed, and by 20 (24%) in 14 with one, which missed. Its 16 rates of abstraction are off threefold on average, which passed. Its 12 other rates are off twentyfold, and their changes between like cases by 106%, which missed. The worst are its only two of transition metals: Ti(NMe2)4 with NH3 is ten million times too slow, for no known reason, and Fe(CO)4 with H2, which changes spin, 20,000 times too fast. Its 20 activation energies are off by 7 kJ/mol (42%), which missed. In that order CCSD(T), which lacks that Ti case, is off by 6%, 16%, elevenfold, eightfold and 21%. Four more cases have no calculated rate. Nearly all the rates are of silanes and germanes, and none is of Mo, W, Ru, Rh or Ir, nor of an exchange between centres, a silylation, an addition to an oxo or a transfer of O.", "In 47 random cases with a rate, most of them small, a separate search from other random starts gave one over ten times higher in 1 (2%), by 300,000 times, and over ten times lower in 2.", "DFT refines only the potential's lowest saddle for a stage, unless that fails. ", "No site's model was checked against a measurement on a surface. So a small difference between two sites may be chance."], "molecules": {"Ru(C2H5)Cp(CO)": {"spin": "singlet", "charges_e": ["Ru +0.29"], "dipole_D": 2.5, "symmetry_number": 1}, "SiH3NHSiH3": {"spin": "singlet", "reacting_bonds": ["H–N 1.01 Å, order 0.91"], "dipole_D": 0.92, "symmetry_number": 2}, "RuH(N(SiH3)2)(C2H5)Cp(CO)": {"spin": "singlet", "reacting_bonds": ["Ru–H 1.57 Å, order 0.79", "Ru–N 2.11 Å, order 0.57"], "charges_e": ["Ru +0.44"], "dipole_D": 5.6, "symmetry_number": 1}}, "the_parted_bond_in_the_product": "H–N 2.24 Å, order 0.00", "reaction_enthalpy_at_298_K_kJ_mol": {"ωB97M-V": 42.6, "PW6B95-D3(BJ)": 44.5, "PBE0-D3(BJ)": 41.7, "r²SCAN-D4": 27.8, "range": "16.7 kJ/mol, 43% of their mean size", "signs": "agree"}, "of_which_zero_point_kJ_mol": 6.7, "reaction_entropy_at_298_K_J_mol_K": -200.2, "ωB97M-V_reaction_free_energy_at_1_bar_kJ_mol": {"100 °C": 117.2, "200 °C": 136.8, "300 °C": 156.2, "400 °C": 175.3}, "paths": [{"whole_spin": "singlet", "tries": 276, "path": "The lowest found. A lower one may exist.", "stages": [{"saddle_between": "the reactants' complex and the product, by descents on the potential, whose saddle is like this one", "imaginary_mode_cm-1": "953i", "enthalpy_over_the_free_reactants_at_298_K_kJ_mol": {"ωB97M-V": 67.5, "PW6B95-D3(BJ)": 66.6, "PBE0-D3(BJ)": 60.1, "r²SCAN-D4": 45.4, "range": "22.1 kJ/mol, 37% of their mean size", "signs": "agree"}, "of_which_zero_point_kJ_mol": 1.2, "entropy_at_298_K_J_mol_K": -198.1, "parting": ["H–N 1.55 Å, order 0.18"], "forming": ["Ru–H 1.58 Å, order 0.66", "Ru–N 2.16 Å, order 0.45"], "charge_on_the_first_reactants_atoms_e": 0.29, "structure_Å": "Ru 0.00 0.00 0.00; C 1.35 -0.27 -1.62; H 1.78 -1.27 -1.46; H 2.17 0.45 -1.50; C 0.76 -0.14 -3.02; H 0.34 0.86 -3.20; H -0.04 -0.87 -3.22; H 1.54 -0.31 -3.79; C -0.96 -1.92 -0.74; H -0.53 -2.52 -1.54; C -0.69 -2.09 0.64; H -0.05 -2.85 1.08; C -1.42 -1.09 1.37; H -1.44 -0.97 2.45; C -2.14 -0.30 0.42; H -2.80 0.53 0.65; C -1.83 -0.80 -0.89; H -2.25 -0.44 -1.83; C -0.07 1.75 -0.59; O -0.18 2.82 -0.99; Si 2.72 1.63 1.05; H 3.06 2.09 -0.32; H 3.99 1.49 1.82; H 1.90 2.72 1.66; N 1.86 0.16 1.09; H 0.41 0.63 1.39; Si 2.42 -1.33 1.71; H 2.49 -2.40 0.67; H 3.77 -1.16 2.31; H 1.51 -1.86 2.77"}], "lowest_complexes_found": [{"what": "the reactants' complex", "enthalpy_over_the_free_reactants_at_298_K_kJ_mol": {"ωB97M-V": -39.1, "PW6B95-D3(BJ)": -34.9, "PBE0-D3(BJ)": -35.6, "r²SCAN-D4": -32.7, "range": "6.4 kJ/mol, 18% of their mean size", "signs": "agree"}, "entropy_at_298_K_J_mol_K": -191.0, "parting": ["H–N 1.02 Å, order 0.89"], "forming": ["Ru–H 2.63 Å, order 0.04", "Ru–N 2.20 Å, order 0.37"], "charge_on_the_first_reactants_atoms_e": -0.09}]}], "rates": {"°C": [100, 200, 300, 400], "log10_rate_constant_cm3_per_molecule_and_s": {"ωB97M-V": [-25.9, -23.8, -22.4, -21.3], "PW6B95-D3(BJ)": [-25.8, -23.7, -22.3, -21.3], "PBE0-D3(BJ)": [-24.9, -23.0, -21.7, -20.8], "r²SCAN-D4": [-22.8, -21.4, -20.4, -19.6], "range": [3.1, 2.4, 2.0, 1.7]}, "ωB97M-V_log10_chance_per_collision": [-16.4, -14.3, -12.9, -11.9], "ωB97M-V_limited_at_300_°C_by": "a saddle", "ωB97M-V_tunnelling_factor_at_the_highest_saddle": [1.8, 1.5, 1.3, 1.2]}, "doubts": ["Some of these results are doubtful; see the notes after them."], "notes_on_the_results": {"doubts": ["In ωB97X-D3(BJ) RuH(N(SiH3)2)(C2H5)Cp(CO) has a singlet form at least 81 kJ/mol lower, in which a new C–H bond has formed and a ligand has left the Ru, so it may not last."]}, "run_times": ["search over shapes, conformers and spins, with the learned potential OrbMol-v2, 2 runs (10 to 20 atoms): 15 to 138 s each on 4 vCPUs (AMD EPYC).", "ωB97X-D3(BJ) relaxations and vibrations, and single points in four functionals, in PySCF (20 atoms): 1,433 s on 8 vCPUs (AMD EPYC).", "ωB97X-D3(BJ) relaxations and vibrations, and single points in four functionals, in PySCF (10 atoms): 154 s on 4 vCPUs (Intel Xeon).", "search over shapes, conformers and spins, with the learned potential OrbMol-v2 (30 atoms): 253 s on 16 vCPUs (AMD EPYC).", "ωB97X-D3(BJ) relaxations and vibrations, and single points in four functionals, in PySCF, 2 runs (30 atoms): 6,062 to 6,988 s each on 16 vCPUs (AMD EPYC, Intel Xeon).", "search for a reaction's path, with the learned potential OrbMol-v2, 3 runs (30 atoms): 1,496 to 2,379 s each on 16 vCPUs (AMD EPYC).", "ωB97X-D3(BJ) saddle search and vibrations, and single points in four functionals, in PySCF (30 atoms): 4,258 s on 16 vCPUs (AMD EPYC).", "ωB97X-D3(BJ) relaxation of a complex, its vibrations, and single points in four functionals, in PySCF (30 atoms): 6,300 s on 16 vCPUs (Intel Xeon)."]}